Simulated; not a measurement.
{"formula": "Y10B2Br15", "space_group": "P-1", "property": "Bader charges", "method": {"name": "r²SCAN+rVV10, with Bader's analysis of the density", "program": "our DFT code", "known_error": "In our tests on over 100 crystals, our DFT code's and VASP's mean charges of an element differed by 0.01 e in the median, and by about 0.3 e at most, in perchlorates, where our DFT code's match a calculation with all the electrons."}, "notes": ["Sites are numbered by element in the order of the structure's list, and are given only where an element's atoms differ by 0.05 e or more.", "A Bader charge is not an oxidation state: in a salt it's usually smaller, and in an alloy it also counts how the atoms share the space.", "Our own script averages the atoms' charges, and gives any maximum of the density on a bond between two like atoms of a non-metal or metalloid to those atoms.", "Electrons between the atoms, as in an electride, count as an atom's unless the density has a maximum there."], "values": {"mean_charges_e": {"Y": 1.71, "B": -2.67, "Br": -0.78}, "charges_of_unlike_sites_e": {"Y1": 1.77, "Y2": 1.62, "Y3": 1.77, "Y4": 1.73, "Y5": 1.66, "Br1": -0.83, "Br2": -0.78, "Br3": -0.77, "Br4": -0.78, "Br5": -0.82, "Br6": -0.78, "Br7": -0.77, "Br8": -0.77}, "mean_basin_volumes_Å3": {"Y": 16.2, "B": 25.7, "Br": 35.8}}, "structure": {"cell": {"a": 8.902, "b": 9.692, "c": 10.476, "alpha": 91.09, "beta": 114.54, "gamma": 110.95}, "sites": [["Y", "2i", 0.1986, 0.5882, 0.7204], ["Y", "2i", 0.2755, 0.9245, 0.9507], ["Y", "2i", 0.3252, 0.2565, 0.1808], ["Y", "2i", 0.4155, 0.9616, 0.6744], ["Y", "2i", 0.4746, 0.2964, 0.9024], ["B", "2i", 0.4671, 0.817, 0.8753], ["Br", "1a", 0, 0, 0], ["Br", "2i", 0.0629, 0.3469, 0.232], ["Br", "2i", 0.1128, 0.7022, 0.4647], ["Br", "2i", 0.157, 0.0568, 0.6976], ["Br", "2i", 0.2253, 0.4081, 0.9416], ["Br", "2i", 0.2817, 0.7569, 0.1808], ["Br", "2i", 0.357, 0.1157, 0.4193], ["Br", "2i", 0.406, 0.4569, 0.6507]], "relaxed_in": "r²SCAN+rVV10", "starting_structure": "a guess, made by putting other elements into another crystal's structure, and relaxing or resizing it with learned potentials"}, "ground_state": {"method": "r²SCAN+rVV10", "program": "our DFT code", "energy_above_hull_meV_per_atom": 0, "magnetic_order": "none"}, "run_times": {"this_property": ["Our DFT code, r²SCAN+rVV10 single point with Bader charges (27 atoms, 144 k-points): 1.7 min on 16 vCPUs (Intel Xeon)."]}}